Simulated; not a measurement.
{"formula": "Ca3GdSb3", "space_group": "Cc", "property": "band gap", "method": {"name": "HSE06, without phonons or spin–orbit coupling, but for the values that name the coupling", "program": "dft", "known_error": "In our tests on 27 semiconductors to which it gave under 1 eV, HSE06 missed the measured gap by 0.2 eV on average."}, "notes": ["HSE06's band edges were sought on its k-mesh, at points where the ground state's bands lie at or near their edges, and where its own levels pointed to a narrower gap. So a place that symmetry doesn't fix is usually taken from those bands, and is only rough.", "That is with the moments along c, and is only an estimate, since a magnet's band edges may be other states in the two methods.", "Coordinates of k are in the reciprocal axes of the conventional cell.", "The remaining notes are on the crystal's structure and ground state.", "r²SCAN+rVV10 can choose the wrong magnetic order, or give one to a crystal that really has none."], "structure": {"cell": {"a": 9.401, "b": 13.217, "c": 8.162, "beta": 125.14}, "sites": [["Ca", "4a", 0, 0.0007, 0], ["Ca", "4a", 0.101, 0.2483, 0.2127], ["Ca", "4a", 0.3149, 0.1791, 0.8486], ["Gd", "4a", 0.0691, 0.4267, 0.854], ["Sb", "4a", 0.2431, 0.3794, 0.6043], ["Sb", "4a", 0.3162, 0.0608, 0.4823], ["Sb", "4a", 0.4287, 0.3106, 0.2246]], "relaxed_in": "r²SCAN+rVV10", "starting_structure": "a guess, made by putting other elements into another crystal's structure, and relaxing or resizing it with learned potentials"}, "values": {"band_gap_eV": 0.88, "gap_type": "indirect", "valence_top_at": "Γ", "conduction_bottom_at": "near k = (0.25, 0.5, 0.37)", "least_direct_gap_eV": 1.2, "least_direct_gap_at": "Γ", "band_gap_with_spin_orbit_eV": 0.7}, "ground_state": {"method": "r²SCAN+rVV10", "program": "dft", "energy_above_hull_meV_per_atom": 0, "band_gap_eV": 0.7, "band_gap_with_spin_orbit_eV": 0.52, "magnetic_order": "antiferromagnetic"}, "notes_on_the_results": {"notes": ["The gap with spin–orbit coupling is HSE06's, less the 0.18 eV that the coupling takes from the gap in r²SCAN+rVV10 on this structure."]}, "run_times": {"this_property": ["HSE06 single point with band energies (14 atoms, 3×3×3 k-mesh, bands at 8 k-points, spin-polarised): 90 s on 16 vCPUs (AMD EPYC).", "PBEsol+U single point (14 atoms, 8 k-points, spin-polarised): 31 s on 4 vCPUs (Intel Xeon).", "HSE06 single point (14 atoms, 3×3×3 k-mesh, spin-polarised): 52 s on 16 vCPUs (AMD EPYC).", "Together these used 40 vCPU-minutes."]}}